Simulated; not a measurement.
{"series": "Adsorption of H2S and the thiols, RSH, on Ru(0001), with a full layer of H in fcc hollows", "what_changes": "the group R", "about": "These values are gathered from the members' own records, and the series may have further members that aren't given here. A pair of members is compared in the methods that have both. The methods disagree on it if two put it in opposite orders, each by more than any stated margin, and it's otherwise too close to tell if one is within that margin. Signs are counted likewise. A percentage is null where the mean size is within the margin. Agreement between methods doesn't show that they're right.", "quantities": [{"quantity": "adsorption energy, in eV", "methods_and_checks": ["Plane-wave PAW DFT, with one adsorbate in a periodic slab's cell. A learned potential proposed the poses, r²SCAN+rVV10 relaxed the best, and the other functionals took its lowest structure, which they relaxed again on metals and left as it was elsewhere, so another form may be lower in them. Each value is for the lowest structure found in which the adsorbate stays whole, counted from the clean slab and the free adsorbate, and is negative for binding. A member that reacted in every start, or in effect in its lowest structure, is missing. Reactions weren't searched for and no barrier was calculated, so a member with no remark on a lower product may be only metastable too. Members can also differ in their cell, as each one's coverage shows, and unlike surfaces in their slab's thickness and in how fully they're ended."], "members": [{"member": "H2S", "note": "1.0 per nm²; no bond to the surface; its class is unchecked against measurements", "r²SCAN+rVV10": -0.21, "rev-vdW-DF2": -0.18, "vdW-DF2": -0.17}, {"member": "MeSH", "note": "1.0 per nm²; S bonded to the surface's Ru at 2.71 Å; its class is unchecked against measurements", "r²SCAN+rVV10": -0.4, "rev-vdW-DF2": -0.35, "vdW-DF2": -0.29, "RPBE": -0.02}, {"member": "EtSH", "note": "1.0 per nm²; S partly bonded to the surface's Ru at 3.18 Å; its class is unchecked against measurements", "r²SCAN+rVV10": -0.45, "rev-vdW-DF2": -0.4, "vdW-DF2": -0.34}, {"member": "BuSH", "note": "1.0 per nm²; no bond to the surface; its class is unchecked against measurements", "r²SCAN+rVV10": -0.65, "rev-vdW-DF2": -0.57, "vdW-DF2": -0.5}, {"member": "HexSH", "note": "1.0 per nm²; no bond to the surface; its class is unchecked against measurements", "r²SCAN+rVV10": -0.8, "rev-vdW-DF2": -0.7, "vdW-DF2": -0.68}, {"member": "PhSH", "note": "1.0 per nm²; no bond to the surface; its class is unchecked against measurements", "r²SCAN+rVV10": -0.77, "rev-vdW-DF2": -0.65, "vdW-DF2": -0.58}], "agreement": {"margin": 0.05, "all methods": {"on_each_member's_sign": {"agree": 5, "disagree": 0, "too_close_to_tell": 1}, "on_each_pair's_order": {"agree": 13, "disagree": 0, "too_close_to_tell": 2}}, "rev-vdW-DF2 against r²SCAN+rVV10": {"on_each_member's_sign": {"agree": 6, "disagree": 0}, "on_each_pair's_order": {"agree": 13, "disagree": 0, "too_close_to_tell": 2}, "mean_difference": 0.0717, "mean_absolute_difference_as_percent_of_the_mean_size": 13.1, "mean_absolute_difference_in_changes_between_members_as_percent_of_their_mean_size": 14.8}, "vdW-DF2 against r²SCAN+rVV10": {"on_each_member's_sign": {"agree": 6, "disagree": 0}, "on_each_pair's_order": {"agree": 13, "disagree": 0, "too_close_to_tell": 2}, "mean_difference": 0.12, "mean_absolute_difference_as_percent_of_the_mean_size": 22.0, "mean_absolute_difference_in_changes_between_members_as_percent_of_their_mean_size": 20.7}}}]}